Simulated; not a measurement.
{"material": "amorphous Ge₃₅Sb₇Te₅₈", "family": "chalcogenide glasses", "design": {"Ge": 35, "As": 0, "Sb": 7, "Si": 0, "Ga": 0, "chalcogens": {"Te": 100}}, "nominal_atomic_percent": {"Ge": 35, "Sb": 7, "Te": 58.0}, "method": "One small cell of this glass, which a learned potential quenched from the melt. r²SCAN-D3 in the DFT code relaxed the atoms without spin, in a cell whose volume the potential had set, and HSE06 was run on the result. A gap lies between a cell's highest filled and lowest empty levels at Γ. The gap without tail states leaves about four orbitals per hundred atoms out of each band. The formation energy is from the elements' crystals, with no correction. The quench is many orders of magnitude faster than any real melt's, and the glass has no hydrogen or pores, so a deposited film may be denser or lighter. This composition may crystallise or unmix when it is really melted. In tests r²SCAN-D3 lowered the potential's resting cells by 20 to 75 meV/atom, so the potential's structures are approximate.", "check_against_measurements": "None of these values has been checked against measurements.", "atoms_in_the_cell": {"Ge": 28, "Sb": 6, "Te": 46}, "shows_crystalline_order": false, "formation_energy_ev_per_atom": 0.036, "r2scan_gap_ev": 0.317, "r2scan_gap_without_tail_states_ev": 0.801, "hse06_gap_ev": 0.441, "hse06_gap_without_tail_states_ev": 1.023, "relaxation": {"converged": true, "steps": 17, "energy_change_ev": -2.522, "largest_force_left_ev_per_angstrom": 0.051}, "structure_from_the_learned_potential": {"cubic_cell_side_angstrom": 13.669, "positions_angstrom": {"Ge": [[0.987, 0.712, 4.173], [7.453, 4.172, 3.498], [4.251, 9.347, 1.102], [3.622, 0.06, 9.12], [2.386, 7.476, 3.49], [2.255, 12.143, 13.033], [1.566, 4.474, 9.696], [7.354, 9.554, 6.658], [8.968, 2.947, 12.918], [10.99, 5.857, 1.089], [13.117, 3.368, 6.726], [13.229, 9.386, 1.854], [8.166, 13.219, 6.373], [11.615, 10.205, 6.784], [13.126, 7.082, 8.03], [0.267, 5.802, 3.673], [5.451, 9.541, 4.955], [7.623, 8.171, 1.701], [13.564, 11.079, 9.677], [1.663, 9.989, 6.325], [4.75, 1.232, 5.314], [8.328, 3.32, 7.424], [7.16, 6.612, 13.317], [4.159, 11.193, 8.629], [3.628, 2.915, 2.136], [12.215, 12.504, 13.461], [9.226, 2.119, 4.257], [10.164, 7.52, 4.417]], "Sb": [[8.402, 8.885, 10.514], [2.813, 6.577, 12.746], [5.252, 3.572, 11.364], [8.828, 13.003, 11.207], [10.429, 12.618, 1.84], [11.357, 4.395, 10.361]], "Te": [[11.118, 5.008, 3.736], [7.367, 0.22, 3.857], [4.884, 3.838, 4.444], [1.87, 9.273, 8.958], [2.616, 3.708, 12.567], [6.938, 11.166, 8.711], [2.237, 1.394, 6.479], [10.322, 1.184, 6.579], [8.564, 2.916, 10.238], [3.424, 0.251, 2.992], [11.128, 5.195, 7.415], [11.101, 9.303, 9.203], [4.038, 11.654, 5.977], [1.036, 3.225, 2.895], [8.322, 7.289, 7.707], [9.419, 10.642, 5.346], [8.901, 10.627, 12.712], [12.959, 8.387, 5.354], [7.353, 6.876, 4.007], [10.247, 8.624, 1.897], [6.428, 1.299, 7.68], [1.367, 5.333, 6.976], [13.627, 6.555, 1.034], [13.407, 2.503, 9.333], [5.52, 0.223, 11.089], [9.477, 6.639, 11.984], [12.547, 11.569, 3.432], [1.492, 13.3, 10.695], [4.238, 6.642, 1.637], [13.246, 10.156, 12.932], [11.567, 3.38, 13.243], [3.661, 7.695, 5.815], [7.009, 4.15, 0.729], [11.596, 13.507, 11.12], [0.503, 0.286, 0.638], [6.369, 10.496, 2.197], [13.37, 12.144, 7.095], [4.428, 0.031, 13.613], [11.235, 1.534, 2.598], [2.212, 10.085, 2.663], [6.388, 5.344, 7.449], [13.458, 6.43, 10.804], [3.893, 9.896, 12.257], [3.942, 3.143, 8.864], [5.345, 6.548, 11.221], [8.253, 0.542, 0.046]]}}, "structure_relaxed_by_dft": {"cubic_cell_side_angstrom": 13.669, "positions_angstrom": {"Ge": [[0.788, 0.931, 4.179], [7.373, 4.088, 4.815], [4.028, 9.072, 0.924], [3.603, 0.114, 9.207], [2.546, 7.218, 3.495], [2.109, 12.108, 13.205], [1.568, 4.351, 9.363], [7.263, 9.506, 6.875], [9.277, 2.947, 12.899], [11.056, 5.926, 1.047], [13.057, 3.166, 6.652], [13.198, 9.508, 2.01], [7.82, 13.201, 6.118], [11.543, 10.156, 7.074], [13.087, 6.867, 7.814], [0.193, 5.912, 3.727], [5.656, 9.463, 4.859], [7.537, 7.953, 1.719], [0.146, 11.098, 9.772], [1.88, 9.994, 5.964], [4.476, 1.227, 5.268], [7.927, 3.637, 7.354], [7.398, 6.505, 13.284], [4.172, 11.515, 8.246], [3.634, 3.103, 2.144], [12.203, 12.674, 13.639], [8.815, 2.083, 4.005], [10.084, 7.551, 4.535]], "Sb": [[8.504, 8.913, 10.451], [3.079, 6.276, 12.466], [5.408, 3.117, 11.285], [8.934, 13.095, 11.036], [10.478, 12.664, 2.05], [11.345, 4.597, 10.2]], "Te": [[11.062, 5.023, 3.697], [7.041, 0.222, 3.549], [4.676, 3.911, 4.719], [2.379, 9.611, 8.722], [2.997, 3.218, 12.685], [6.688, 11.063, 8.913], [1.984, 1.329, 6.535], [9.846, 1.365, 6.341], [8.87, 3.123, 10.287], [3.1, 0.43, 2.838], [11.095, 5.109, 7.216], [11.278, 8.962, 9.39], [4.337, 11.746, 5.62], [1.003, 3.46, 2.82], [8.228, 7.234, 7.787], [9.377, 10.632, 5.599], [8.851, 10.779, 12.62], [12.96, 8.405, 5.556], [7.359, 6.729, 4.215], [10.089, 8.762, 2.081], [6.3, 1.49, 7.596], [1.318, 5.139, 6.783], [0.011, 6.767, 1.106], [13.228, 2.537, 9.373], [5.511, 0.035, 11.103], [9.702, 6.836, 12.023], [12.771, 11.937, 3.612], [1.542, 13.262, 10.768], [4.447, 6.532, 1.615], [13.074, 10.278, 13.143], [11.792, 3.601, 13.221], [3.685, 7.843, 5.847], [7.501, 4.14, 0.747], [11.729, 13.403, 11.157], [0.591, 0.494, 0.637], [6.257, 10.269, 1.55], [13.018, 12.255, 7.408], [4.62, 13.273, 0.017], [10.985, 1.779, 2.567], [2.199, 9.874, 2.719], [5.888, 5.602, 7.933], [0.747, 6.488, 10.669], [3.184, 9.342, 12.18], [4.033, 3.206, 8.729], [5.757, 6.352, 11.117], [8.476, 0.549, 13.588]]}}, "run_times": ["a learned potential's quench at 0.5 K/ps in LAMMPS, 4 melts to a run, 4 runs (400 atoms): 4,372 to 4,573 s each on 4 vCPUs (Intel Xeon).", "a learned potential's quench of 6 small cells in LAMMPS (81 atoms): 304 s on 4 vCPUs (AMD EPYC).", "r²SCAN-D3 relaxation, 6 runs (78 to 83 atoms): 127 to 529 s each on 16 vCPUs (AMD EPYC, Intel Xeon).", "r²SCAN-D3 single point, 6 runs (78 to 83 atoms): 9 to 21 s each on 16 vCPUs (AMD EPYC, Intel Xeon).", "HSE06 single point, 6 runs (78 to 83 atoms): 27 to 77 s each on 16 vCPUs (AMD EPYC, Intel Xeon)."]}